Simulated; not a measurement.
{"property": "nucleation of a metal on a surface: a small cluster, flat against heaped", "metal": "Ni", "atoms": 3, "substrate": "bare wurtzite ZnO(10-10)", "series": ["Ni clusters on bare wurtzite ZnO(10-10), by the number of atoms", "Clusters of 3 atoms on bare wurtzite ZnO(10-10), by the metal", "Clusters of 3 Ni atoms, by the substrate"], "slab": "The slab was cut from the bulk crystal, with 4 bilayers, of which the lowest 2 are held. Its back is bare and relaxed. Its cell has 128 atoms.", "method": "Plane-wave PAW DFT, with a dipole correction, a 2×2 k-mesh shifted off Γ and 0.03 eV of Gaussian smearing, from which the energies are extrapolated to none. r²SCAN+rVV10 (cutoff 570 eV) chose the structures. PBEsol (510 eV) and rev-vdW-DF2 (510 eV) relaxed those again wherever they give a value, with no wider search. All are on r²SCAN+rVV10's lattice. In the DFT code each final energy had a search for lower electronic states with collinear spins, which doesn't try every magnetic order. There is no spin–orbit, zero-point or thermal term, and no vibrations were calculated. The free atom is in each method's lowest state, which needn't be the real atom's.", "search": "The learned potentials PET-MAD-S v1.6.0 and PET-OMat-S v1.0.0 (with D3) and a third one relaxed 370 random, grown and altered starts, and any that split or came within 4.3 Å of its periodic image was dropped. r²SCAN+rVV10 at 450 eV on a 1×1 k-mesh shifted off Γ began to relax 18 of their low structures, and went on with 9, of which 7 had the full settings. A potential also chose some of the relaxations' steps, but every structure here ends on DFT's own forces (at most 0.06 eV/Å, or 0.08 in the other relaxed methods).", "definitions": "A cluster is heaped if an atom sits on top of others, or stands over 1.2 Å above one and clearly further from the slab, so an upright one counts. Any other is called flat, and can be tilted, puckered or even three-dimensional. Either may be a saddle. One under which a bond of the slab has parted counts apart, as reacted. Reactions, alloying and defects weren't searched for. But for their difference, the energies are of the lower of flat and heaped, and a positive binding is a gain.", "known_errors": "This method missed our own marks against measurements. In r²SCAN+rVV10, dimers' binding on metals had a median error of 47% (0.09 eV; always guessing the measured median gives 34%), too strong in 6 of 14, with the right sign in 10 of 11 changes over 0.1 eV. Lone atoms' binding, nearly all on metals, had a median error of 26% (0.53 eV; always guessing the measured median gives 15%), too strong in 21 of 26, with the right sign in 48 of 62 changes over 0.1 eV. Whether the flat cluster of six is the lower gave the observed wetting in 50 of 59 pairs, and wrongly said 'wets' in 9 and 'does not wet' in 0, while guessing that metals alone are wetted gets 50. No nitride, silica or passivated face was among these. A search of twice the effort from another seed, on 25 random pairs of this sort, ended over 0.1 eV lower for 8 of 129 structures and as much higher for 1 (by at most 1.2 eV, or 11% of that one's binding against free atoms). It found 6 forms that the first hadn't, and missed 3. With a denser mesh (and a metal one layer thicker) or a wider sheet, the binding per atom of 12 clusters of four against free atoms moved by at most 0.09 eV (2%). Heaped less flat moved by at most 0.11 eV (10% of its mean size), but for one case whose new search missed the lowest heap, by 2.0 eV.", "doubts": ["Some of these results are doubtful; see the notes after them."], "energies_eV": {"heaped less flat, for the whole cluster (positive if flat is lower)": {"r²SCAN+rVV10": 1.2, "rev-vdW-DF2": 1.04}, "binding per atom, against lone adatoms": {"r²SCAN+rVV10": 0.66, "PBEsol": 0.82, "rev-vdW-DF2": 0.78}, "binding of the last atom, against a lone adatom": {"r²SCAN+rVV10": 0.94, "PBEsol": 1.47, "rev-vdW-DF2": 1.25}, "energy per atom over the bulk metal": {"r²SCAN+rVV10": 1.63, "PBEsol": 1.79, "rev-vdW-DF2": 1.57}, "binding per atom, against free atoms": {"r²SCAN+rVV10": 3.22, "PBEsol": 3.67, "rev-vdW-DF2": 3.31}}, "agreement_on_the_sign": {"heaped less flat, for the whole cluster (positive if flat is lower)": "all 2 methods agree", "binding per atom, against lone adatoms": "all 3 methods agree"}, "changes_of_form": ["In PBEsol the heaped cluster became flat.", "Of the heaped structures that r²SCAN+rVV10 followed, 6 became flat. So the one that is given may be barely stable, or a saddle."], "reacted_over_the_lowest_intact_in_r²SCAN+rVV10_eV": -0.38, "structures_in_r²SCAN+rVV10": {"surface_cell_ang": [[12.9, 0.0], [0.0, 10.39]], "flat": {"shape": "planar", "raised_atoms": 0, "distances_between_neighbours_ang": [2.22, 2.23, 2.31], "each_atom's_nearest_in_the_slab_ang": ["Zn 2.53, Zn 2.59", "O 1.87", "O 1.87"], "heights_over_the_clean_slab's_highest_atom_but_H_ang": [2.12, 1.37, 1.32], "largest_move_of_a_slab_atom_but_H_ang": 0.48, "bader_charge_e": 0.44, "atoms'_Hirshfeld_moments_muB": [0.6, 0.9, 0.6], "moment_of_the_cell_muB": 2.0, "highest_filled_and_lowest_empty_level_on_the_mesh_from_the_vacuum_eV": [-4.25, -3.86], "binding_within_the_cluster_lifted_off_and_frozen_eV": 4.51, "binding_of_that_frozen_cluster_to_the_slab_eV": 5.15, "distance_to_its_periodic_image_ang": 8.7, "atoms_from_its_middle_ang": ["Ni -0.06 1.21 0.51", "Ni -1.09 -0.61 -0.23", "Ni 1.15 -0.60 -0.28"], "nearest_slab_atoms_ang": ["O 1.68 -1.84 -1.58", "O -1.61 -1.80 -1.58", "Zn 1.52 1.45 -1.52", "Zn -1.49 1.47 -1.55", "Zn 0.05 -1.08 -2.56", "O 0.01 0.84 -2.73", "Zn 3.30 -1.12 -2.46", "Zn -3.26 -1.11 -2.47", "O 3.20 0.82 -2.52", "O -1.58 3.37 -1.60"]}, "heaped": {"shape": "planar", "raised_atoms": 1, "distances_between_neighbours_ang": [2.18, 2.2, 2.4], "each_atom's_nearest_in_the_slab_ang": ["O 1.91", "Zn 3.93", "O 1.91"], "heights_over_the_clean_slab's_highest_atom_but_H_ang": [1.64, 3.31, 1.41], "largest_move_of_a_slab_atom_but_H_ang": 0.28, "bader_charge_e": 0.63, "atoms'_Hirshfeld_moments_muB": [0.9, 1.0, 1.0], "moment_of_the_cell_muB": 3.6, "work_function_eV": 3.56, "binding_within_the_cluster_lifted_off_and_frozen_eV": 4.51, "binding_of_that_frozen_cluster_to_the_slab_eV": 3.95, "distance_to_its_periodic_image_ang": 8.0, "atoms_from_its_middle_ang": ["Ni -0.09 1.25 -0.48", "Ni 0.24 -0.11 1.19", "Ni -0.15 -1.14 -0.71"], "nearest_slab_atoms_ang": ["O -0.43 2.34 -2.01", "O -0.46 -2.51 -2.00", "Zn -0.51 0.44 -2.63", "Zn 1.25 -2.08 -3.05", "O 1.20 -0.14 -3.25", "Zn -2.18 -2.09 -2.99", "Zn 1.13 3.11 -2.94", "O -2.20 -0.15 -3.22"]}, "reacted": {"shape": "a line", "distances_between_neighbours_ang": [2.26, 2.4], "each_atom's_nearest_in_the_slab_ang": ["O 1.80", "O 1.85", "O 1.80, O 1.84"], "heights_over_the_clean_slab's_highest_atom_but_H_ang": [0.95, 1.22, 1.21], "slab_bonds_parted": {"O–Zn": 3}, "largest_move_of_a_slab_atom_but_H_ang": 2.68, "bader_charge_e": 0.84, "atoms'_Hirshfeld_moments_muB": [0.1, 0.9, 0.9], "moment_of_the_cell_muB": 2.0, "highest_filled_and_lowest_empty_level_on_the_mesh_from_the_vacuum_eV": [-4.73, -4.09], "distance_to_its_periodic_image_ang": 8.8, "atoms_from_its_middle_ang": ["Ni -0.09 0.11 -0.18", "Ni -2.10 -0.89 0.10", "Ni 2.20 0.77 0.08"], "nearest_slab_atoms_ang": ["O 0.66 1.62 0.46", "O 3.09 -0.35 -1.06", "O -3.43 -0.50 -1.14", "Zn -0.31 -2.06 -1.18", "Zn 1.30 0.23 -2.14", "Zn -1.68 0.25 -2.02", "Zn -3.37 -2.42 -1.47", "Zn 2.94 2.86 -1.26", "Zn -0.06 2.78 -1.00", "O 1.41 2.17 -2.27", "O -1.72 -3.06 -2.16", "O -1.77 2.19 -2.04", "Zn 4.71 0.27 -1.98"]}}, "lone_adatom": {"binding_against_the_free_atom_eV": {"r²SCAN+rVV10": 2.56, "PBEsol": 2.85, "rev-vdW-DF2": 2.53}, "in_r²SCAN+rVV10": {"each_atom's_nearest_in_the_slab_ang": ["O 1.96, O 1.96"], "heights_over_the_clean_slab's_highest_atom_but_H_ang": [1.25], "largest_move_of_a_slab_atom_but_H_ang": 0.29, "bader_charge_e": 0.45, "atoms'_Hirshfeld_moments_muB": [1.4], "moment_of_the_cell_muB": 2.0, "highest_filled_and_lowest_empty_level_on_the_mesh_from_the_vacuum_eV": [-4.47, -4.05]}}, "free_atom's_unpaired_electrons": {"r²SCAN+rVV10": 2.0, "PBEsol": 2.0, "rev-vdW-DF2": 2.0, "HSE06+D3(BJ)": 2.0}, "bulk_metal_cohesive_energy_eV": {"r²SCAN+rVV10": 4.85, "PBEsol": 5.46, "rev-vdW-DF2": 4.88}, "clean_slab_in_r²SCAN+rVV10": {"band_edges_from_the_vacuum_on_a_2x2_mesh_through_Gamma_eV": [-5.91, -4.65]}, "other_runs": "Those of the lone adatom, the clean slab and the other references are in this pair's record of two atoms, and each smaller cluster's in its own.", "notes_on_the_results": {"doubts": ["The lone adatom is only metastable. A separate search found one that stretches or opens a bond of the surface, and is more strongly bound by 0.30 eV in r²SCAN+rVV10 (11% of its binding).", "With 3 Ni a reacted structure lies lower in r²SCAN+rVV10, so the intact ones that the energies use are only metastable.", "The program questioned the state or energy of the lone adatom in HSE06+D3(BJ) (dispersion_reference_change) and the free atom in rev-vdW-DF2 (unconfirmed_state)."]}, "run_times": ["relaxations with a learned potential, and not DFT, 4 runs (131 atoms): 1 to 8 s each on one shared H100.", "search for a cluster's structures on the learned potential PET-MAD-S v1.6.0 (131 atoms): 655 s on 8 vCPUs (AMD EPYC).", "search for a cluster's structures on the learned potential PET-OMat-S v1.0.0 (131 atoms): 422 s on 8 vCPUs (Intel Xeon).", "r²SCAN+rVV10 points of a first look at a cluster, in the DFT code, 6 runs (131 atoms): 292 to 763 s each on 8 vCPUs (AMD EPYC, Intel Xeon).", "r²SCAN+rVV10 points of a first look at a cluster (first steps chosen on PET-MAD-S v1.6.0, corrected to them), in the DFT code, 7 runs (131 atoms): 198 to 427 s each on 8 vCPUs (AMD EPYC, AMD EPYC 9755).", "r²SCAN+rVV10 points of a first look at a cluster (first steps chosen on PET-OMat-S v1.0.0, corrected to them), in the DFT code, 5 runs (131 atoms): 329 to 987 s each on 8 vCPUs (AMD EPYC, AMD EPYC 9755).", "r²SCAN+rVV10 points that relax a cluster (first steps chosen on PET-MAD-S v1.6.0, corrected to them), in the DFT code, 5 runs (131 atoms): 120 to 292 s each on 8 vCPUs (AMD EPYC).", "r²SCAN+rVV10 points that relax a cluster (first steps chosen on PET-OMat-S v1.0.0, corrected to them), in the DFT code, 2 runs (131 atoms): 1,308 to 2,027 s each on 8 vCPUs (AMD EPYC, Intel Xeon).", "r²SCAN+rVV10 points that relax a cluster, in the DFT code, 2 runs (131 atoms): 190 to 1,285 s each on 8 vCPUs (AMD EPYC, Intel Xeon).", "r²SCAN+rVV10 points that relax a cluster, with the search for lower states (first steps chosen on PET-MAD-S v1.6.0, corrected to them), in the DFT code, 5 runs (131 atoms): 1,578 to 6,273 s each on 16 vCPUs (AMD EPYC, Intel Xeon).", "r²SCAN+rVV10 points that relax a cluster, with the search for lower states, in the DFT code, 4 runs (131 atoms): 1,059 to 3,911 s each on 16 vCPUs (AMD EPYC, Intel Xeon).", "PBEsol points that relax a cluster, with the search for lower states (first steps chosen on PET-MAD-S v1.6.0, corrected to them), in the DFT code, 2 runs (131 atoms): 898 to 1,046 s each on 16 vCPUs (AMD EPYC).", "rev-vdW-DF2 points that relax a cluster, with the search for lower states (first steps chosen on PET-MAD-S v1.6.0, corrected to them), in the DFT code, 2 runs (131 atoms): 491 to 660 s each on 16 vCPUs (AMD EPYC).", "r²SCAN+rVV10 single points of a cluster lifted off its slab, with the search for lower states, in the DFT code, 2 runs (3 atoms): 670 to 703 s each on 8 vCPUs (Intel Xeon)."]}